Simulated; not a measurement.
{"formula": "KRaBiO4", "space_group": "I4mm", "property": "band gap", "method": {"name": "HSE06, without phonons or spin–orbit coupling, but for the values that name the coupling", "program": "dft", "known_error": "In our tests on 150 semiconductors to which it gave 1 to 4 eV, HSE06 missed the measured gap by 0.3 eV on average, and was up to about 1 eV too narrow in ionic ones."}, "notes": ["HSE06's band edges were sought on its k-mesh, at points where the ground state's bands lie at or near their edges, and where its own levels pointed to a narrower gap. So a place that symmetry doesn't fix is usually taken from those bands, and is only rough.", "The change that spin–orbit coupling makes to the gap is from HSE06 made self-consistent with it.", "Coordinates of k are in the reciprocal axes of the conventional cell.", "The remaining notes are on the crystal's structure and ground state.", "Nearly all the compounds of Ra from which the hull is built are copies of like elements' compounds, so a missing competing phase is likelier than usual."], "structure": {"cell": {"a": 4.279, "c": 13.565}, "sites": [["K", "2a", 0, 0, 0], ["Ra", "2a", 0, 0, 0.2964], ["Bi", "2a", 0, 0, 0.6401], ["O", "2a", 0, 0, 0.4912], ["O", "2a", 0, 0, 0.7934], ["O", "4b", 0, 0.5, 0.1506]], "relaxed_in": "r²SCAN", "starting_structure": "a guess, made by putting other elements into another crystal's structure, with its cell estimated from like compounds, by learned potentials and a fit to DFT's volumes"}, "values": {"band_gap_eV": 2.31, "gap_type": "indirect", "valence_top_at": "near k = (0.44, 0, 0)", "conduction_bottom_at": "Γ", "least_direct_gap_eV": 2.74, "least_direct_gap_at": "Γ", "band_gap_with_spin_orbit_eV": 2.29, "least_direct_gap_with_spin_orbit_eV": 2.62}, "ground_state": {"method": "r²SCAN", "program": "dft", "energy_above_hull_meV_per_atom": 0, "band_gap_eV": 1.4, "band_gap_with_spin_orbit_eV": 1.39, "magnetic_order": "none"}, "run_times": {"this_property": ["HSE06 single point with band energies, 2 runs (7 atoms): 10 s (32 k-points, bands at 2 k-points) and 35 s (147 k-points, bands at 5 k-points) on 16 vCPUs.", "HSE06+SOC single point with band energies (7 atoms, 32 k-points, bands at 2 k-points): 2.9 min on 32 vCPUs (AMD EPYC).", "Together these used 1.7 vCPU-hours."]}}